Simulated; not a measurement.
{"material": "Pnma BaCu₂S₂(001) on Cmcm BaZnOS(010)", "family": "junctions of semiconductors and insulators", "design": {"substrate": "BaZnOS", "film": "BaCu2S2", "fit": 1}, "method": "One abrupt interface between two stoichiometric slabs in vacuum, at 0 K, with the film strained to the substrate. Indices are on the axes of each space group's standard setting. Each crystal was relaxed beforehand in r²SCAN+rVV10 in VASP. The learned potential PET-MAD ranked its faces and endings, and with D3 chose the arrangement, and but for magnetic metals and some other magnets set the film's thinning and inner displacements and each slab's far face, which DFT holds as they are. r²SCAN+rVV10 in our DFT code (PAW, 480 eV, dipole correction) relaxed up to 6 Å on each side of the interface, and the same atoms of each slab alone, for up to three pairs of endings. The values are those of the pair with the highest work of separation less the cost of its two cuts, which is the potential's less what the bare slabs gain in DFT. Band edges are those of the unstrained bulk crystals in HSE06, plus any spin–orbit shift from r²SCAN in VASP, lined up by the atoms' potentials in each slab's middle, and followed to the interface along any field there.", "check_against_measurements": {"summary": "The valence offsets were compared with published measurements on 103 pairs, whatever face was measured, and the conduction offsets on 40, many of them derived from measured gaps. They were 0.91 and 0.93 eV off (root mean square). Half of the valence offsets were within 0.38 eV, but 19 missed by over 1 eV, and the worst by 3.9 eV. Sorted afterwards, those with a face that is said to be made neutral by a partly filled plane, or with a warning of a field, did no better than predicting no change, and those with a gap of over 6 eV were about 1.2 eV off. The work and the dipole are unchecked. About a fifth of the library was added after this comparison: most of its magnets, ordered alloys and semimetals, every crystal of over 24 atoms, and those with Pr, Nd or a noble gas.", "properties": {"valence offset": {"bar": "missed, with a mean error in a change of 0.92 eV, against a bar of 0.35 and 1.76 for predicting no change", "least_change_taken_as_resolved": "0.95 eV"}, "conduction offset": {"bar": "missed, with a mean error in a change of 0.70 eV, against a bar of 0.35 and 1.42 for predicting no change", "least_change_taken_as_resolved": "0.95 eV"}}}, "known_limit": "Our DFT code often warns that a k-mesh, which is shifted off Γ, lacks the crystal's symmetry. For 107 bulk crystals with that warning, the HSE06 gaps were within 0.1 eV of VASP's. Its effect on the slabs is untested.", "warnings": ["Nothing tests how far the two crystals would react in time, or whether this interface could be grown. Other faces, endings or oxygen contents can give very different values."], "caution": "Some of these results are doubtful; see the notes after them.", "substrate": {"formula": "BaZnOS", "space_group": "Cmcm", "lattice_lengths_A": [3.932, 12.838, 6.094], "face": "(010)", "cells_in_the_ending": 1, "outer_planes_before_relaxing": "S, BaZn at 1.2 Å, O₂ at 2.5 Å", "on_the_relaxed_bare_face": "each element's outermost atom lies at a depth of 0.0 Å for S, 1.2 Å for Zn, 1.2 Å for Ba and 2.5 Å for O", "hse06_gap_eV": 3.38, "r2scan_rvv10_gap_without_spin_orbit_coupling_eV": 2.62, "spin_orbit_coupling_included": true, "bare_ionisation_energy_eV": 6.26, "bare_electron_affinity_eV": 2.89}, "film": {"formula": "BaCu2S2", "space_group": "Pnma", "lattice_lengths_A": [9.189, 4.003, 10.32], "face": "(001)", "cells_in_the_ending": 1, "outer_planes_before_relaxing": "Cu, CuS at 0.7 Å, CuS at 1.6 Å, Cu at 2.3 Å", "on_the_relaxed_bare_face": "each element's outermost atom lies at a depth of 0.0 Å for Cu, 0.0 Å for S and 2.8 Å for Ba", "note": "The lattice lengths are the unstrained crystal's, and the bare levels the strained film's.", "hse06_gap_eV": 2.03, "r2scan_rvv10_gap_without_spin_orbit_coupling_eV": 1.29, "spin_orbit_coupling_included": true, "bare_ionisation_energy_eV": 5.54, "bare_electron_affinity_eV": 3.51}, "fit": "2 cells of BaCu₂S₂(001) on 3 of BaZnOS(010), with [010] along [100], in 71.9 Å² and 172 atoms; the film is strained by −0.5% and −1.8% in the plane and +1.2% along its normal", "values": {"valence_offset_eV": 1.4, "conduction_offset_eV": 0.05, "work_of_separation_J_per_m2": 0.68, "shortest_distance_across_A": 2.28, "interface_dipole_eV": 0.68, "alignment": "between types I and II, as the two conduction edges are nearly level"}, "standard_errors": {"work_of_separation_J_per_m2": 0.04, "valence_offset_eV": 0.66, "conduction_offset_eV": 0.66, "interface_dipole_eV": 0.38, "shortest_distance_across_A": 0.03}, "definitions": {"valence_offset_eV": "The film's valence edge less the substrate's.", "conduction_offset_eV": "The film's conduction edge less the substrate's.", "work_of_separation_J_per_m2": "The energy to part the interface into two relaxed slabs, with the film still strained.", "shortest_distance_across_A": "The shortest distance between an atom of the substrate and one of the film.", "interface_dipole_eV": "How far joining raises the film's levels against the substrate's, from where a common vacuum level puts them.", "standard_errors": "Rough allowances for tied endings, a field in a slab, charge in r²SCAN's bands or a semimetal's gap on the k-mesh. They aren't statistical, and leave out the method's own error."}, "search": ["the learned potential PET-MAD, with D3's dispersion, relaxed 30 placings of 3 pairs of endings, and has a work of separation of 0.75 J/m² for this one", "BaZnOS ends, before relaxing and in one cell of its face, in S, BaZn at 1.2 Å, O₂ at 2.5 Å", "BaCu₂S₂ ends, before relaxing and in one cell of its face, in Cu, CuS at 0.7 Å, CuS at 1.6 Å, Cu at 2.3 Å"], "other_endings": ["in the same DFT with BaCu₂S₂ ending in BaS, Cu at 0.7 Å, CuS at 1.4 Å, CuS at 2.3 Å, which ranks 0.06 J/m² behind: valence offset +2.72 eV, conduction offset +1.37 eV, dipole −0.09 eV and work of separation 0.60 J/m², with a bare ionisation energy of 3.46 eV for BaCu₂S₂ and Cu–S nearest across (its joined cell's furthest atom, of Cu, moved 1.68 Å; less sure, for charge in r²SCAN's own bands, a rearranged joined cell and a rearranged bare slab)", "in the same DFT with BaCu₂S₂ ending in BaS, BaS at 1.7 Å, Cu at 2.3 Å, CuS at 3.0 Å, which ranks 0.19 J/m² behind: valence offset +2.46 eV, conduction offset +1.11 eV, dipole −0.68 eV and work of separation 0.49 J/m², with a bare ionisation energy of 3.13 eV for BaCu₂S₂ and Ba–S nearest across (its joined cell's furthest atom, of Ba, moved 0.50 Å; less sure, for a field in a slab)", "another pair of endings ties with the first, in this ranking or in the potential's alone, so its values could have come first"], "bonding": "shortest distance across 2.28 Å (Cu–S, the film's atom first); contacts within 1.17 times their covalent radii and 0.7 Å of both atoms' shortest: Cu–S 5.6 per nm² at 2.28–2.40 Å, S–Ba 2.8 per nm² at 3.17–3.24 Å", "structure": {"cell_A": [[3.932, 0.0, 0.0], [0.0, 18.283, 0.0], [0.0, 0.0, 57.6]], "symbols": "S Ba Zn O O Zn Ba S S Ba Zn O O Zn Ba S S Ba Zn O O Zn Ba S S Ba Zn O O Zn Ba S S Ba Zn O O Zn Ba S S Ba Zn O O Zn Ba S S Ba Zn O O Zn Ba S S Ba Zn O O Zn Ba S S Ba Zn O O Zn Ba S S Ba Ba S Cu Cu S S Cu Cu S Ba Ba S Cu Cu S S Cu Cu S Ba Ba S Cu Cu S S Cu Cu S Ba Ba S Cu Cu S S Cu Cu S Ba Ba S Cu Cu S S Cu Cu S Ba Ba S Cu Cu S S Cu Cu S Ba Ba S Cu Cu S S Cu Cu S Ba Ba S Cu Cu S S Cu Cu S Ba Ba S Cu Cu S S Cu Cu S Ba Ba S Cu Cu S S Cu Cu", "substrate_atoms": 72, "positions_from_the_learned_potential_A": [[1.96, 1.52, 6.55], [1.97, 4.57, 7.72], [3.93, 1.52, 7.72], [3.93, 3.07, 9.01], [3.93, 18.25, 9.0], [3.93, 4.57, 10.3], [1.97, 1.53, 10.36], [1.97, 4.57, 11.5], [0.0, 1.52, 12.95], [0.0, 4.57, 14.06], [1.97, 1.52, 14.17], [1.97, 3.05, 15.43], [1.97, 0.0, 15.43], [1.97, 4.57, 16.7], [3.93, 1.52, 16.8], [0.0, 4.57, 17.91], [1.96, 1.59, 19.42], [1.96, 4.55, 20.53], [3.93, 1.57, 20.66], [3.9, 3.09, 21.99], [0.03, 0.02, 21.83], [3.92, 4.57, 23.29], [1.93, 1.53, 23.36], [1.95, 4.7, 24.62], [1.96, 7.62, 6.55], [1.97, 10.66, 7.72], [3.93, 7.62, 7.72], [3.93, 9.17, 9.01], [3.93, 6.06, 9.0], [3.93, 10.66, 10.3], [1.97, 7.62, 10.36], [1.97, 10.67, 11.5], [0.0, 7.62, 12.95], [0.0, 10.67, 14.06], [1.97, 7.62, 14.17], [1.97, 9.14, 15.43], [1.97, 6.09, 15.43], [1.97, 10.67, 16.7], [3.93, 7.62, 16.8], [0.0, 10.67, 17.91], [1.95, 7.53, 19.38], [1.95, 10.64, 20.41], [3.92, 7.53, 20.59], [3.9, 9.05, 21.81], [3.93, 6.09, 22.0], [3.89, 10.66, 22.94], [1.94, 7.63, 23.23], [1.92, 10.71, 24.01], [1.96, 13.71, 6.55], [1.97, 16.76, 7.72], [3.93, 13.71, 7.72], [3.93, 15.26, 9.01], [3.93, 12.15, 9.0], [3.93, 16.76, 10.3], [1.97, 13.71, 10.36], [1.97, 16.76, 11.5], [0.0, 13.71, 12.95], [0.0, 16.76, 14.06], [1.97, 13.71, 14.17], [1.97, 15.24, 15.43], [1.97, 12.19, 15.43], [1.97, 16.76, 16.7], [3.93, 13.71, 16.8], [0.0, 16.76, 17.91], [1.97, 13.74, 19.29], [1.99, 16.82, 20.46], [0.01, 13.74, 20.48], [0.04, 15.19, 21.81], [3.91, 12.2, 21.71], [0.04, 16.76, 23.06], [1.98, 13.71, 23.07], [2.03, 16.66, 24.19], [3.7, 18.24, 51.05], [1.74, 6.81, 50.91], [1.74, 1.97, 49.68], [3.71, 4.56, 49.53], [3.71, 8.52, 48.83], [1.74, 5.16, 48.2], [1.74, 7.52, 48.07], [3.71, 1.34, 47.33], [3.7, 3.71, 47.29], [1.74, 0.47, 46.51], [1.74, 4.28, 45.98], [3.7, 6.83, 45.86], [3.71, 2.29, 44.38], [1.74, 8.87, 44.28], [1.74, 5.02, 43.74], [3.71, 8.23, 42.99], [3.7, 5.88, 42.95], [1.74, 2.97, 42.1], [1.74, 0.62, 42.07], [3.71, 3.84, 41.32], [3.7, 18.26, 40.78], [1.74, 6.57, 40.67], [1.74, 1.99, 39.16], [3.7, 4.55, 39.05], [3.7, 8.41, 38.51], [1.74, 5.19, 37.77], [1.74, 7.54, 37.73], [3.7, 1.31, 36.87], [3.7, 3.66, 36.84], [1.74, 0.44, 36.08], [1.74, 4.3, 35.55], [3.7, 6.86, 35.45], [3.71, 2.29, 33.93], [1.74, 8.87, 33.83], [1.74, 5.02, 33.29], [3.71, 8.23, 32.54], [3.7, 5.88, 32.51], [1.74, 2.97, 31.65], [1.74, 0.62, 31.62], [3.71, 3.64, 30.68], [3.69, 0.04, 30.37], [1.75, 6.45, 30.09], [1.68, 1.85, 28.45], [3.74, 4.44, 28.41], [3.7, 8.32, 27.95], [1.35, 5.29, 26.86], [1.73, 7.57, 27.08], [3.83, 1.51, 25.89], [3.24, 3.66, 26.28], [2.59, 17.98, 25.99], [3.7, 9.1, 51.05], [1.74, 15.95, 50.91], [1.74, 11.12, 49.68], [3.71, 13.7, 49.53], [3.71, 17.66, 48.83], [1.74, 14.3, 48.2], [1.74, 16.66, 48.07], [3.71, 10.48, 47.33], [3.7, 12.85, 47.29], [1.74, 9.61, 46.51], [1.74, 13.42, 45.98], [3.7, 15.97, 45.86], [3.71, 11.43, 44.38], [1.74, 18.01, 44.28], [1.74, 14.16, 43.74], [3.71, 17.37, 42.99], [3.7, 15.02, 42.95], [1.74, 12.11, 42.1], [1.74, 9.77, 42.07], [3.71, 12.98, 41.32], [3.7, 9.12, 40.78], [1.74, 15.71, 40.67], [1.74, 11.13, 39.16], [3.7, 13.69, 39.05], [3.7, 17.55, 38.51], [1.74, 14.34, 37.77], [1.74, 16.69, 37.73], [3.7, 10.45, 36.87], [3.7, 12.8, 36.84], [1.74, 9.59, 36.08], [1.74, 13.45, 35.55], [3.7, 16.0, 35.45], [3.71, 11.43, 33.93], [1.74, 18.01, 33.83], [1.74, 14.16, 33.29], [3.71, 17.37, 32.54], [3.7, 15.02, 32.51], [1.74, 12.11, 31.65], [1.74, 9.77, 31.62], [3.71, 13.01, 30.88], [3.72, 9.03, 30.33], [1.73, 15.79, 30.38], [1.79, 11.06, 28.86], [3.71, 13.84, 28.73], [3.62, 17.35, 28.25], [1.76, 14.34, 27.6], [1.64, 16.65, 27.49], [3.79, 10.57, 26.65], [3.74, 12.72, 26.87], [1.82, 9.58, 25.96]], "relaxed_positions_A": [[1.96, 1.52, 6.55], [1.97, 4.57, 7.72], [3.93, 1.52, 7.72], [3.93, 3.07, 9.01], [3.93, 18.25, 9.0], [3.93, 4.57, 10.3], [1.97, 1.53, 10.36], [1.97, 4.57, 11.5], [0.0, 1.52, 12.95], [0.0, 4.57, 14.06], [1.97, 1.52, 14.17], [1.97, 3.05, 15.43], [1.97, 0.0, 15.43], [1.97, 4.57, 16.7], [3.93, 1.52, 16.8], [0.0, 4.57, 17.91], [1.97, 1.59, 19.42], [1.96, 4.54, 20.55], [3.93, 1.57, 20.67], [3.91, 3.09, 21.99], [0.03, 0.01, 21.83], [3.92, 4.57, 23.29], [1.93, 1.53, 23.36], [1.96, 4.68, 24.61], [1.96, 7.62, 6.55], [1.97, 10.66, 7.72], [3.93, 7.62, 7.72], [3.93, 9.17, 9.01], [3.93, 6.06, 9.0], [3.93, 10.66, 10.3], [1.97, 7.62, 10.36], [1.97, 10.67, 11.5], [0.0, 7.62, 12.95], [0.0, 10.67, 14.06], [1.97, 7.62, 14.17], [1.97, 9.14, 15.43], [1.97, 6.09, 15.43], [1.97, 10.67, 16.7], [3.93, 7.62, 16.8], [0.0, 10.67, 17.91], [1.96, 7.52, 19.38], [1.95, 10.63, 20.42], [3.92, 7.53, 20.6], [3.9, 9.05, 21.8], [3.94, 6.09, 22.0], [3.89, 10.65, 22.94], [1.95, 7.63, 23.25], [1.92, 10.69, 24.02], [1.96, 13.71, 6.55], [1.97, 16.76, 7.72], [3.93, 13.71, 7.72], [3.93, 15.26, 9.01], [3.93, 12.15, 9.0], [3.93, 16.76, 10.3], [1.97, 13.71, 10.36], [1.97, 16.76, 11.5], [0.0, 13.71, 12.95], [0.0, 16.76, 14.06], [1.97, 13.71, 14.17], [1.97, 15.24, 15.43], [1.97, 12.19, 15.43], [1.97, 16.76, 16.7], [3.93, 13.71, 16.8], [0.0, 16.76, 17.91], [1.97, 13.73, 19.29], [1.99, 16.81, 20.48], [0.01, 13.73, 20.48], [0.05, 15.18, 21.81], [3.91, 12.21, 21.72], [0.05, 16.75, 23.06], [1.98, 13.7, 23.08], [2.03, 16.66, 24.2], [3.69, 18.21, 51.08], [1.73, 6.78, 50.95], [1.72, 1.95, 49.71], [3.69, 4.53, 49.56], [3.69, 8.5, 48.86], [1.72, 5.14, 48.24], [1.73, 7.49, 48.1], [3.69, 1.31, 47.36], [3.69, 3.68, 47.33], [1.72, 0.44, 46.54], [1.73, 4.25, 46.01], [3.69, 6.8, 45.89], [3.69, 2.26, 44.41], [1.73, 8.85, 44.31], [1.72, 4.99, 43.77], [3.69, 8.2, 43.02], [3.69, 5.85, 42.99], [1.73, 2.95, 42.13], [1.72, 0.6, 42.1], [3.69, 3.82, 41.35], [3.69, 18.23, 40.81], [1.73, 6.54, 40.7], [1.72, 1.96, 39.19], [3.69, 4.52, 39.08], [3.69, 8.38, 38.54], [1.72, 5.17, 37.8], [1.73, 7.52, 37.76], [3.69, 1.28, 36.9], [3.69, 3.63, 36.87], [1.72, 0.42, 36.12], [1.72, 4.28, 35.58], [3.69, 6.83, 35.48], [3.69, 2.26, 33.96], [1.73, 8.85, 33.86], [1.72, 4.99, 33.32], [3.69, 8.2, 32.57], [3.69, 5.85, 32.54], [1.73, 2.95, 31.68], [1.72, 0.6, 31.65], [3.69, 3.67, 30.74], [3.67, 0.03, 30.39], [1.74, 6.48, 30.11], [1.69, 1.87, 28.48], [3.72, 4.46, 28.43], [3.68, 8.38, 27.83], [1.4, 5.26, 26.87], [1.71, 7.56, 27.08], [3.84, 1.5, 25.9], [3.3, 3.66, 26.29], [2.6, 17.96, 26.02], [3.69, 9.07, 51.08], [1.73, 15.93, 50.95], [1.72, 11.09, 49.71], [3.69, 13.67, 49.56], [3.69, 17.64, 48.86], [1.72, 14.28, 48.24], [1.73, 16.63, 48.1], [3.69, 10.45, 47.36], [3.69, 12.82, 47.33], [1.72, 9.59, 46.54], [1.73, 13.39, 46.01], [3.69, 15.94, 45.89], [3.69, 11.4, 44.41], [1.73, 17.99, 44.31], [1.72, 14.13, 43.77], [3.69, 17.34, 43.02], [3.69, 14.99, 42.99], [1.73, 12.09, 42.13], [1.72, 9.74, 42.1], [3.69, 12.96, 41.35], [3.69, 9.09, 40.81], [1.73, 15.68, 40.7], [1.72, 11.11, 39.19], [3.69, 13.66, 39.08], [3.69, 17.52, 38.54], [1.72, 14.31, 37.8], [1.73, 16.66, 37.76], [3.69, 10.42, 36.9], [3.69, 12.77, 36.87], [1.72, 9.56, 36.12], [1.72, 13.42, 35.58], [3.69, 15.97, 35.48], [3.69, 11.4, 33.96], [1.73, 17.99, 33.86], [1.72, 14.13, 33.32], [3.69, 17.34, 32.57], [3.69, 14.99, 32.54], [1.73, 12.09, 31.68], [1.72, 9.74, 31.65], [3.69, 13.03, 30.97], [3.71, 9.02, 30.36], [1.71, 15.79, 30.4], [1.79, 11.06, 28.89], [3.7, 13.84, 28.8], [3.61, 17.36, 28.26], [1.76, 14.36, 27.59], [1.63, 16.63, 27.5], [3.79, 10.63, 26.64], [3.74, 12.77, 26.91], [1.83, 9.55, 25.99]], "largest_force_eV_per_A": 0.025}, "notes_on_the_results": {"warnings": ["Alone, the slab of BaCu₂S₂ has states deep in its gap, as a face that isn't fully reconstructed does. Its bare levels, the dipole and the work may therefore be far from a real surface's, and so may the line-up where the crystals hardly bond.", "The joined cell has rearranged, moving an atom of Cu in BaCu₂S₂ by 1.2 Å, and another search could end elsewhere.", "The crystals have begun to react or mix, and the values include that. These atoms have lost at least half of their shortest bonds to their own crystal, and are bonded to the other: 1 S of BaCu₂S₂ (from Cu to Ba)."]}, "run_times": ["structure search with the learned potential PET-MAD and D3 (172 atoms): 283 s on 16 vCPUs (Intel Xeon).", "r²SCAN+rVV10 potentials and edges of a bulk crystal in our DFT code, 2 runs (8 to 20 atoms): 7 to 8 s each on 16 vCPUs (AMD EPYC, Intel Xeon).", "HSE06 band edges of a bulk crystal in our DFT code (8 atoms): 10 s on 16 vCPUs (AMD EPYC).", "HSE06 band edges of a bulk crystal in our DFT code (20 atoms): 9 s on 60 vCPUs (AMD EPYC).", "r²SCAN+rVV10 relaxation of a slab in our DFT code, 7 runs (72 to 172 atoms): 58 to 2,344 s each on 16 vCPUs (AMD EPYC, Intel Xeon).", "r²SCAN+rVV10 single point of a slab in our DFT code, 7 runs (72 to 172 atoms): 48 to 512 s each on 16 vCPUs (AMD EPYC, Intel Xeon)."]}